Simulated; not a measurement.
{"formula": "YNi3Rh2", "space_group": "Cmmm", "property": "Bader charges", "method": {"name": "r²SCAN, with Bader's analysis of the density", "program": "our DFT code", "known_error": "In our tests on over 100 crystals, our DFT code's and VASP's mean charges of an element differed by 0.01 e in the median, and by about 0.3 e at most, in perchlorates, where our DFT code's match a calculation with all the electrons."}, "notes": ["A Bader charge is not an oxidation state: in a salt it's usually smaller, and in an alloy it also counts how the atoms share the space.", "Our own script averages the atoms' charges, and gives any maximum of the density on a bond between two like atoms of a non-metal or metalloid to those atoms.", "Electrons between the atoms, as in an electride, count as an atom's unless the density has a maximum there."], "values": {"mean_charges_e": {"Y": 1.81, "Ni": -0.19, "Rh": -0.62}, "mean_basin_volumes_Å3": {"Y": 14.3, "Ni": 12.4, "Rh": 17.9}}, "structure": {"cell": {"a": 5.193, "b": 8.464, "c": 3.973}, "sites": [["Y", "2a", 0, 0, 0], ["Ni", "2c", 0.5, 0, 0.5], ["Ni", "4i", 0, 0.3437, 0], ["Rh", "4f", 0.25, 0.25, 0.5]], "relaxed_in": "r²SCAN", "starting_structure": "a guess, made by putting other elements into another crystal's structure, and relaxing or resizing it with learned potentials"}, "ground_state": {"method": "r²SCAN", "program": "our DFT code", "energy_above_hull_meV_per_atom": 37, "magnetic_order": "none"}, "run_times": {"this_property": ["Our DFT code, r²SCAN single point with Bader charges (6 atoms, 960 k-points): 33 s on 4 vCPUs (AMD EPYC)."]}}